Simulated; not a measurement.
{"reaction": "MoO2(NH2)Br + NH3 → MoO2(NH2)2 + HBr", "what": "Protolysis in the gas: the NH2 of NH3 takes the place of Br on Mo, and that leaves with its H.", "about": "One reaction of two uncharged molecules in the gas. The first is a precursor for atomic layer or chemical vapour deposition, a fragment of one or the product of its earlier exchanges, and the other a co-reactant, etchant, by-product or radical that it may meet. Such reactions run where doses overlap, and are only analogues of those on a surface. The reaction was listed by rule, so the same pair may react faster in another way, and its molecules may never have been made. Each is taken as a monomer, though some, such as BH3 and many of Al's, dimerise. Formulas show which atoms are joined, and no multiple bonds.", "method": {"program": "PySCF 2.15.1, in Gaussian basis sets with density fitting. Elements beyond Kr have scalar-relativistic core potentials, and lighter ones no relativity.", "search": "The learned potential OrbMol-v2 searched each molecule's shapes, conformers and spins. It sought the path from random guesses with the bonds half made, and by drawing the free molecules together, and followed each saddle down on both sides. Isomers of one complex are taken to interconvert freely.", "structures": "The lowest few forms of each molecule and the lowest path's saddles were relaxed in ωB97X-D3(BJ), in def2-TZVP with def2-SVP on C and H. So were that path's intermediates, and the reactants' complex and the deepest one where the potential binds them by over 34 kJ/mol, in one whole spin. That functional also gave the harmonic vibrations (by finite differences), the dipoles, the Mayer bond orders and the Hirshfeld charges, whose free atoms are spherical, spin-restricted Hartree–Fock ones.", "energies": "Single points on those structures in def2-TZVPD, with no counterpoise correction. ωB97M-V is the main method, and each molecule has the spin that is lowest in it. Open shells are unrestricted, and so is a singlet saddle, pair's complex or molecule with a partly filled d shell, where ωB97X-D3(BJ) finds that lower. Those states were tested for stability only in that functional, from which the others start. The d⁰ molecules of Cr, Ru and Os were tested too, unless a doubt says otherwise, but are taken as open shells only where all four functionals prefer that by 8 kJ/mol or more, since exact exchange favours it. Other singlet molecules are restricted and untested. r²SCAN has no exact exchange, and usually puts barriers too low. Spin–orbit coupling is left out, but for the levels of free O, OH and halogen atoms, which are from separate first-order PBE0 runs in our DFT code.", "CCSD(T)": "On restricted Hartree–Fock orbitals with a frozen core, in def2-TZVPP, plus MP2's change on going to def2-QZVPP. It isn't extrapolated to a complete basis. Transition metals' outer s and p shells, and the d shells of Ga to Br and In to I, are correlated in these valence bases with no counterpoise correction, which overbinds their saddles and complexes (by up to 26 kJ/mol, or 39%, in a few tests in MP2).", "thermal_terms": "Ideal gases at 1 bar, of rigid rotors with unscaled harmonic vibrations, each in one conformer. The entropy of modes under about 100 cm⁻¹ is damped by Grimme's formula. All the methods share these terms.", "rates": "Transition-state theory from the free reactants over each saddle, with Eckart's tunnelling. That is in series with their meeting, as hard spheres 5 Å across, and with the products' parting, by detailed balance with such a meeting (or for a single product, with its falling apart at kT/h). They're forward rates, in the limit of high pressure, with any complex in a steady state. An error of 10 kJ/mol changes one eightfold at 300 °C. The shared entropies' error can be tenfold too, and isn't in the spread."}, "known_errors": ["Against measurements on small molecules, ωB97M-V missed three of our five marks. Its reaction enthalpies are off by 7 kJ/mol on average (8%) in 27 cases with no transition metal, which passed, and by 20 (24%) in 14 with one, which missed. Its 16 rates of abstraction are off threefold on average, which passed. Its 12 other rates are off twentyfold, and their changes between like cases by 106%, which missed. The worst are its only two of transition metals: Ti(NMe2)4 with NH3 is ten million times too slow, for no known reason, and Fe(CO)4 with H2, which changes spin, 20,000 times too fast. Its 20 activation energies are off by 7 kJ/mol (42%), which missed. In that order CCSD(T), which lacks that Ti case, is off by 6%, 16%, elevenfold, eightfold and 21%. Four more cases have no calculated rate. Nearly all the rates are of silanes and germanes, and none is of Mo, W, Ru, Rh or Ir, nor of an exchange between centres, a silylation, an addition to an oxo or a transfer of O.", "In 47 random cases with a rate, most of them small, a separate search from other random starts gave one over ten times higher in 1 (2%), by 300,000 times, and over ten times lower in 2.", "DFT refines only the potential's lowest saddle for a stage, unless that fails. "], "molecules": {"MoO2(NH2)Br": {"spin": "singlet", "reacting_bonds": ["Mo–Br 2.41 Å, order 0.97"], "charges_e": ["Mo +0.88"], "dipole_D": 3.85, "symmetry_number": 1}, "NH3": {"spin": "singlet", "reacting_bonds": ["H–N 1.01 Å, order 1.00"], "dipole_D": 1.7, "symmetry_number": 3}, "MoO2(NH2)2": {"spin": "singlet", "reacting_bonds": ["Mo–N 1.93 Å, order 1.02"], "charges_e": ["Mo +0.94"], "dipole_D": 3.9, "symmetry_number": 2}, "HBr": {"spin": "singlet", "reacting_bonds": ["H–Br 1.42 Å, order 0.99"], "dipole_D": 0.95, "symmetry_number": 1}}, "reaction_enthalpy_at_298_K_kJ_mol": {"ωB97M-V": 61.9, "PW6B95-D3(BJ)": 68.4, "PBE0-D3(BJ)": 67.4, "r²SCAN-D4": 67.6, "CCSD(T)": 70.4, "range": "8.5 kJ/mol, 13% of their mean size", "signs": "agree"}, "of_which_zero_point_kJ_mol": -11.4, "reaction_entropy_at_298_K_J_mol_K": -5.8, "ωB97M-V_reaction_free_energy_at_1_bar_kJ_mol": {"100 °C": 63.9, "200 °C": 64.1, "300 °C": 64.0, "400 °C": 63.7}, "paths": [{"whole_spin": "singlet", "tries": 240, "path": "The lowest found. A lower one may exist.", "stages": [{"saddle_between": "the reactants' complex and the products' complex, by descents in DFT", "imaginary_mode_cm-1": "486i", "enthalpy_over_the_free_reactants_at_298_K_kJ_mol": {"ωB97M-V": 53.3, "PW6B95-D3(BJ)": 57.8, "PBE0-D3(BJ)": 44.3, "r²SCAN-D4": 42.5, "CCSD(T)": 58.5, "range": "16.0 kJ/mol, 31% of their mean size", "signs": "agree"}, "of_which_zero_point_kJ_mol": -7.2, "entropy_at_298_K_J_mol_K": -146.1, "parting": ["Mo–Br 3.64 Å, order 0.12", "H–N 1.44 Å, order 0.27"], "forming": ["Mo–N 2.03 Å, order 0.80", "H–Br 1.59 Å, order 0.70"], "charge_on_the_first_reactants_atoms_e": -0.09, "structure_Å": "Mo 0.00 0.00 0.00; Br -1.63 -0.14 -3.25; N -1.82 -0.52 0.18; H -2.21 -1.07 0.94; H -2.53 -0.14 -0.43; O 0.81 -0.43 1.40; O 0.22 1.62 -0.33; N 0.75 -0.99 -1.61; H -0.34 -0.71 -2.50; H 1.56 -0.57 -2.05; H 0.91 -1.99 -1.51"}], "lowest_complexes_found": [{"what": "the reactants' complex", "enthalpy_over_the_free_reactants_at_298_K_kJ_mol": {"ωB97M-V": -54.5, "PW6B95-D3(BJ)": -52.1, "PBE0-D3(BJ)": -56.0, "r²SCAN-D4": -56.9, "range": "4.8 kJ/mol, 9% of their mean size", "signs": "agree"}, "entropy_at_298_K_J_mol_K": -145.3, "parting": ["Mo–Br 2.51 Å, order 0.89", "H–N 1.01 Å, order 0.97"], "forming": ["Mo–N 2.34 Å, order 0.38", "H–Br 3.01 Å, order 0.00"], "charge_on_the_first_reactants_atoms_e": -0.23}]}], "rates": {"°C": [100, 200, 300, 400], "log10_rate_constant_cm3_per_molecule_and_s": {"ωB97M-V": [-21.6, -19.8, -18.7, -17.9], "PW6B95-D3(BJ)": [-22.2, -20.3, -19.1, -18.2], "PBE0-D3(BJ)": [-20.3, -18.9, -17.9, -17.2], "r²SCAN-D4": [-20.1, -18.7, -17.7, -17.0], "CCSD(T)": [-22.3, -20.4, -19.2, -18.3], "range": [2.2, 1.7, 1.5, 1.3]}, "ωB97M-V_log10_chance_per_collision": [-12.3, -10.6, -9.5, -8.7], "ωB97M-V_limited_at_300_°C_by": "a saddle", "ωB97M-V_tunnelling_factor_at_the_highest_saddle": [1.0, 1.0, 1.0, 1.0]}, "run_times": ["search over shapes, conformers and spins, with the learned potential OrbMol-v2, 4 runs (2 to 9 atoms): 12 to 38 s each on 4 vCPUs (AMD EPYC).", "ωB97X-D3(BJ) relaxations and vibrations, and single points in four functionals, in PySCF, 2 runs (7 to 9 atoms): 206 to 219 s each on 8 vCPUs (AMD EPYC).", "ωB97X-D3(BJ) relaxations and vibrations, and single points in four functionals, in PySCF, 2 runs (2 to 4 atoms): 10 to 16 s each on 4 vCPUs (AMD EPYC).", "search for a reaction's path, with the learned potential OrbMol-v2, 2 runs (11 atoms): 257 to 526 s each on 16 vCPUs (AMD EPYC).", "ωB97X-D3(BJ) saddle search and vibrations, and single points in four functionals, in PySCF (11 atoms): 2,872 s on 8 vCPUs (AMD EPYC).", "ωB97X-D3(BJ) relaxation of a complex, its vibrations, and single points in four functionals, in PySCF (11 atoms): 739 s on 8 vCPUs (AMD EPYC).", "CCSD(T) in a triple-zeta basis, and MP2 in that and a quadruple-zeta one, in PySCF (11 atoms): 1,945 s on 16 vCPUs (AMD EPYC).", "CCSD(T) in a triple-zeta basis, and MP2 in that and a quadruple-zeta one, in PySCF, 2 runs (7 to 9 atoms): 557 to 614 s each on 8 vCPUs (AMD EPYC).", "CCSD(T) in a triple-zeta basis, and MP2 in that and a quadruple-zeta one, in PySCF, 2 runs (2 to 4 atoms): 6 to 8 s each on 4 vCPUs (AMD EPYC)."]}